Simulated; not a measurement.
{"series": "Paramagnetic pairs with a vacancy of C in diamond, at the charge 0", "what_changes": "its partner (a small v is a vacancy)", "about": "These values are gathered from the members' own records, and the series may have further members that aren't given here. A pair of members is compared in the methods that have both. The methods disagree on it if two put it in opposite orders, each by more than any stated margin, and it's otherwise too close to tell if one is within that margin. Signs are counted likewise. A percentage is null where the mean size is within the margin. Agreement between methods doesn't show that they're right.", "quantities": [{"quantity": "the principal hyperfine coupling of ¹³C, for the shell and along the axis where it's largest in HSE06, in MHz", "methods_and_checks": ["These are calculated by DFT in VASP, in HSE06, a dielectric-dependent PBE0, r²SCAN and PBEsol, all at HSE06's static structure, with no spin–orbit coupling. Even in the hybrids, a small isotropic part can be off by tens of per cent or more for that reason, as each record's tests on radicals show. Each cell has one k-point. For the same spin density a coupling goes as 1/S. Against measured couplings, HSE06's median error in size was 7% for nuclei other than transition-metal guests' own, which passed our check, and 39% for those, which missed it: d³ and d⁵ ions were too small, and the d⁷ and d⁸ ions of Co, Ni and Cu too large."], "members": [{"member": "Al_C, S = 1/2", "note": "has opposed spins; its own record has a further note. The energy changes little in HSE06 as the spin is shared otherwise among its atoms, so a real centre may share it otherwise, or show an average.", "HSE06": 170.0, "DD-PBE0": 147.0, "r²SCAN": 136.0, "PBEsol": 101.0}, {"member": "As_C, S = 1/2", "note": "its own record has a further note. The energy changes little in HSE06 as the spin is shared otherwise among its atoms, so a real centre may share it otherwise, or show an average.", "HSE06": 132.0, "DD-PBE0": 123.0, "r²SCAN": 130.0, "PBEsol": 96.6}, {"member": "B_C, S = 1/2", "note": "has opposed spins", "HSE06": 294.0, "DD-PBE0": 278.0, "r²SCAN": 334.0, "PBEsol": 229.0}, {"member": "Ge_C, S = 1", "HSE06": 74.1, "DD-PBE0": 70.0, "r²SCAN": 74.9, "PBEsol": 58.5}, {"member": "H_i, S = 3/2", "note": "another state is lower", "HSE06": 114.0, "DD-PBE0": 109.0, "r²SCAN": 130.0, "PBEsol": 93.8}, {"member": "N_C, S = 1/2", "note": "has opposed spins", "HSE06": 353.0}, {"member": "O_C, S = 1", "HSE06": 190.0, "DD-PBE0": 184.0, "r²SCAN": 204.0, "PBEsol": 164.0}, {"member": "Si_C, S = 1", "HSE06": 63.5, "DD-PBE0": 59.4, "r²SCAN": 61.1, "PBEsol": 48.3}, {"member": "Sn_C, S = 1", "HSE06": 69.7, "DD-PBE0": 65.9, "r²SCAN": 71.1, "PBEsol": 55.4}, {"member": "v_C, S = 1", "note": "another state is close; has opposed spins", "HSE06": 170.0, "DD-PBE0": 160.0, "r²SCAN": 190.0, "PBEsol": 103.0}]}]}